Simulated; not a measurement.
{"series": "Adsorption of AlMe3 on fluorinated crystalline oxides", "what_changes": "the oxide", "about": "These values are gathered from the members' own records, and the series may have further members that aren't given here. A pair of members is compared in the methods that have both. The methods disagree on it if two put it in opposite orders, each by more than any stated margin, and it's otherwise too close to tell if one is within that margin. Signs are counted likewise. A percentage is null where the mean size is within the margin. Agreement between methods doesn't show that they're right.", "quantities": [{"quantity": "adsorption energy, in eV", "methods_and_checks": ["Plane-wave PAW DFT, with one adsorbate in a periodic slab's cell. A learned potential proposed the poses, r²SCAN+rVV10 relaxed the best, and the other functionals took its lowest structure, which they relaxed again on metals and left as it was elsewhere, so another form may be lower in them. Each value is for the lowest structure found in which the adsorbate stays whole, counted from the clean slab and the free adsorbate, and is negative for binding. A member that reacted in every start, or in effect in its lowest structure, is missing. Reactions weren't searched for and no barrier was calculated, so a member with no remark on a lower product may be only metastable too. Members can also differ in their cell, as each one's coverage shows, and unlike surfaces in their slab's thickness and in how fully they're ended."], "members": [{"member": "fluorinated MgO(111), with 13.1 bridging F per nm²", "note": "1.1 per nm²; Al partly bonded to the surface's F at 2.47 Å; counted from the monomer, though its vapour can be largely dimers; its class is unchecked against measurements", "r²SCAN+rVV10": -0.46, "rev-vdW-DF2": -0.35, "RPBE-D3": -0.52, "HSE06-D3": -0.64, "ωB97M-V": -0.47}, {"member": "fluorinated α-Al₂O₃(0001), with 15.3 bridging F per nm²", "note": "0.7 per nm²; no bond to the surface; counted from the monomer, though its vapour can be largely dimers; its class is unchecked against measurements", "r²SCAN+rVV10": -0.4, "rev-vdW-DF2": -0.34, "RPBE-D3": -0.38, "HSE06-D3": -0.48, "ωB97M-V": -0.43}, {"member": "α-cristobalite SiO₂(101) with 4.9 F per nm²", "note": "0.6 per nm²; Al partly bonded to the surface's F at 2.23 Å; counted from the monomer, though its vapour can be largely dimers; its class is unchecked against measurements", "r²SCAN+rVV10": -0.53, "rev-vdW-DF2": -0.41, "RPBE-D3": -0.38, "HSE06-D3": -0.53, "ωB97M-V": -0.53}, {"member": "fluorinated anatase TiO₂(101), with 5.2 terminal F and 5.2 bridging F per nm²", "note": "0.9 per nm²; Al bonded to the surface's F at 1.76 Å; counted from the monomer, though its vapour can be largely dimers; on a denser k-mesh than usual; this state may have a partly filled band, so its energy may depend more than usual on the coverage; the search also met a lower product of a reaction, at -3.85 eV in r²SCAN+rVV10; that product may have a partly filled band, so its energy may depend more than usual on the coverage; its class is unchecked against measurements; its own record has a doubt", "r²SCAN+rVV10": -0.86, "rev-vdW-DF2": -0.71, "RPBE-D3": -0.68}, {"member": "fluorinated wurtzite ZnO(10-10), with 11.9 F per nm²", "note": "0.7 per nm²; Al bonded to the surface's F at 1.78 Å, with 1 Zn–O bond of the slab opened; counted from a metastable form of the clean slab; counted from the monomer, though its vapour can be largely dimers; its class is unchecked against measurements", "r²SCAN+rVV10": -1.64, "rev-vdW-DF2": -1.49, "RPBE-D3": -1.45, "HSE06-D3": -1.6, "ωB97M-V": -1.55}, {"member": "fluorinated β-Ga₂O₃(010), with 2.9 terminal F and 8.7 bridging F per nm²", "note": "0.7 per nm²; Al bonded to the surface's F at 1.74 Å, with 1 Al–C bond much stretched; counted from a metastable form of the clean slab; counted from the monomer, though its vapour can be largely dimers; the search also met a lower product of a reaction, at -3.66 eV in r²SCAN+rVV10; its class is unchecked against measurements; its own record has a doubt", "rev-vdW-DF2": -1.87, "RPBE-D3": -1.66, "HSE06-D3": -2.04, "ωB97M-V": -2.11}, {"member": "fluorinated bixbyite Y₂O₃(111), with 3.1 bridging F per nm²", "note": "0.5 per nm²; Al bonded to the surface's O at 1.82 Å; counted from the monomer, though its vapour can be largely dimers; its class is unchecked against measurements", "r²SCAN+rVV10": -2.56, "rev-vdW-DF2": -2.16, "RPBE-D3": -2.03, "HSE06-D3": -2.71, "ωB97M-V": -2.57}, {"member": "fluorinated bixbyite In₂O₃(111), with 3.4 bridging F per nm²", "note": "0.6 per nm²; Al bonded to the surface's O at 1.84 Å; counted from the monomer, though its vapour can be largely dimers; the search also met a lower product of a reaction, at -2.34 eV in r²SCAN+rVV10; that product may have a partly filled band, so its energy may depend more than usual on the coverage; its class is unchecked against measurements; its own record has a doubt", "r²SCAN+rVV10": -2.07, "rev-vdW-DF2": -1.62, "RPBE-D3": -1.41, "HSE06-D3": -2.09, "ωB97M-V": -2.06}, {"member": "fluorinated hexagonal La₂O₃(0001), with 15.0 F per nm²", "note": "0.8 per nm²; C bonded to the surface's La at 2.88 Å; counted from a metastable form of the clean slab; counted from the monomer, though its vapour can be largely dimers; its class is unchecked against measurements", "r²SCAN+rVV10": -1.46, "rev-vdW-DF2": -1.14, "RPBE-D3": -0.99, "HSE06-D3": -1.51, "ωB97M-V": -1.43}, {"member": "fluorinated monoclinic HfO₂(-111), with 18.3 F per nm²", "note": "0.8 per nm²; C bonded to the surface's Hf at 2.31 Å, with 1 Al–C bond much stretched, with 3 Hf–F bonds of the slab opened; counted from a metastable form of the clean slab; counted from the monomer, though its vapour can be largely dimers; the search also met a lower product of a reaction, at -1.73 eV in r²SCAN+rVV10; its class is unchecked against measurements; its own record has a doubt", "r²SCAN+rVV10": -0.94, "rev-vdW-DF2": -0.63, "RPBE-D3": -0.4, "HSE06-D3": -1.03, "ωB97M-V": -0.98}]}]}